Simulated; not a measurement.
{"series": "Re clusters on Al(111)", "what_changes": "the number of atoms", "about": "These values are gathered from the members' own records, and the series may have further members that aren't given here. A pair of members is compared in the methods that have both. The methods disagree on it if two put it in opposite orders, each by more than any stated margin, and it's otherwise too close to tell if one is within that margin. Signs are counted likewise. A percentage is null where the mean size is within the margin. Agreement between methods doesn't show that they're right.", "quantities": [{"quantity": "binding of the last atom, against a lone adatom, in eV", "methods_and_checks": ["Slab DFT in our DFT code, on the lowest flat and heaped clusters that a search with learned potentials and DFT found. Each semilocal method relaxed those, and any hybrid's or VASP's values are single points. A positive binding is a gain. One that breaks or much stretches a bond of the slab counts as reacted, and is used only where no other was found, or where most clusters react. A cluster is heaped if an atom sits on top of others, or stands over 1.2 Å above one and clearly further from the slab, so an upright one counts. Any other is called flat, and can be tilted, puckered or even three-dimensional. Either may be a saddle. This method missed our own marks against measurements. In r²SCAN+rVV10, dimers' binding on metals had a median error of 47% (0.09 eV; always guessing the measured median gives 34%), too strong in 6 of 14, with the right sign in 10 of 11 changes over 0.1 eV. Lone atoms' binding, nearly all on metals, had a median error of 26% (0.53 eV; always guessing the measured median gives 15%), too strong in 21 of 26, with the right sign in 48 of 62 changes over 0.1 eV. Whether the flat cluster of six is the lower gave the observed wetting in 50 of 59 pairs, and wrongly said 'wets' in 9 and 'does not wet' in 0, while guessing that metals alone are wetted gets 50. No nitride, silica or passivated face was among these. The search can miss a form's lowest cluster, and the slab, its mesh or a sheet's cell can be too small. A search of twice the effort from another seed, on 25 random pairs whose surface mostly stays intact, ended over 0.1 eV lower for 8 of 129 structures and as much higher for 1 (by at most 1.2 eV, or 11% of that one's binding against free atoms). It found 6 forms that the first hadn't, and missed 3. With a denser mesh (and a metal one layer thicker) or a wider sheet, the binding per atom of 12 clusters of four against free atoms moved by at most 0.09 eV (2%). Heaped less flat moved by at most 0.11 eV (10% of its mean size), but for one case whose new search missed the lowest heap, by 2.0 eV."], "members": [{"member": "2 atoms", "note": "A reacted structure lies 3.2 eV lower in r²SCAN+rVV10. Its own record lists doubts.", "r²SCAN+rVV10": 1.88, "RPBE": 1.55, "PBEsol": 1.8}, {"member": "3 atoms", "note": "A reacted structure lies 3.0 eV lower in r²SCAN+rVV10. Its own record lists doubts.", "r²SCAN+rVV10": 1.92, "RPBE": 1.53, "PBEsol": 1.74}, {"member": "4 atoms", "note": "Its own record lists doubts.", "r²SCAN+rVV10": 7.07, "RPBE": 6.27, "PBEsol": 6.98}], "agreement": {"margin": 0.05, "all methods": {"on_each_member's_sign": {"agree": 3, "disagree": 0}, "on_each_pair's_order": {"agree": 2, "disagree": 0, "too_close_to_tell": 1}}, "RPBE against r²SCAN+rVV10": {"on_each_member's_sign": {"agree": 3, "disagree": 0}, "on_each_pair's_order": {"agree": 2, "disagree": 0, "too_close_to_tell": 1}, "mean_difference": -0.507, "mean_absolute_difference_as_percent_of_the_mean_size": 14.0, "mean_absolute_difference_in_changes_between_members_as_percent_of_their_mean_size": 9.1}, "PBEsol against r²SCAN+rVV10": {"on_each_member's_sign": {"agree": 3, "disagree": 0}, "on_each_pair's_order": {"agree": 2, "disagree": 0, "too_close_to_tell": 1}, "mean_difference": -0.117, "mean_absolute_difference_as_percent_of_the_mean_size": 3.2, "mean_absolute_difference_in_changes_between_members_as_percent_of_their_mean_size": 1.9}}}, {"quantity": "energy per atom over the bulk metal, in eV", "methods_and_checks": ["Slab DFT in our DFT code, on the lowest flat and heaped clusters that a search with learned potentials and DFT found. Each semilocal method relaxed those, and any hybrid's or VASP's values are single points. A positive binding is a gain. One that breaks or much stretches a bond of the slab counts as reacted, and is used only where no other was found, or where most clusters react. A cluster is heaped if an atom sits on top of others, or stands over 1.2 Å above one and clearly further from the slab, so an upright one counts. Any other is called flat, and can be tilted, puckered or even three-dimensional. Either may be a saddle. This method missed our own marks against measurements. In r²SCAN+rVV10, dimers' binding on metals had a median error of 47% (0.09 eV; always guessing the measured median gives 34%), too strong in 6 of 14, with the right sign in 10 of 11 changes over 0.1 eV. Lone atoms' binding, nearly all on metals, had a median error of 26% (0.53 eV; always guessing the measured median gives 15%), too strong in 21 of 26, with the right sign in 48 of 62 changes over 0.1 eV. Whether the flat cluster of six is the lower gave the observed wetting in 50 of 59 pairs, and wrongly said 'wets' in 9 and 'does not wet' in 0, while guessing that metals alone are wetted gets 50. No nitride, silica or passivated face was among these. The search can miss a form's lowest cluster, and the slab, its mesh or a sheet's cell can be too small. A search of twice the effort from another seed, on 25 random pairs whose surface mostly stays intact, ended over 0.1 eV lower for 8 of 129 structures and as much higher for 1 (by at most 1.2 eV, or 11% of that one's binding against free atoms). It found 6 forms that the first hadn't, and missed 3. With a denser mesh (and a metal one layer thicker) or a wider sheet, the binding per atom of 12 clusters of four against free atoms moved by at most 0.09 eV (2%). Heaped less flat moved by at most 0.11 eV (10% of its mean size), but for one case whose new search missed the lowest heap, by 2.0 eV."], "members": [{"member": "2 atoms", "note": "A reacted structure lies 3.2 eV lower in r²SCAN+rVV10. Its own record lists doubts.", "r²SCAN+rVV10": 2.9, "RPBE": 2.42, "PBEsol": 2.8}, {"member": "3 atoms", "note": "A reacted structure lies 3.0 eV lower in r²SCAN+rVV10. Its own record lists doubts.", "r²SCAN+rVV10": 2.57, "RPBE": 2.17, "PBEsol": 2.52}, {"member": "4 atoms", "note": "Its own record lists doubts.", "r²SCAN+rVV10": 1.12, "RPBE": 0.86, "PBEsol": 1.07}], "agreement": {"margin": 0.04, "all methods": {"on_each_member's_sign": {"agree": 3, "disagree": 0}, "on_each_pair's_order": {"agree": 3, "disagree": 0}}, "RPBE against r²SCAN+rVV10": {"on_each_member's_sign": {"agree": 3, "disagree": 0}, "on_each_pair's_order": {"agree": 3, "disagree": 0}, "mean_difference": -0.38, "mean_absolute_difference_as_percent_of_the_mean_size": 17.3, "mean_absolute_difference_in_changes_between_members_as_percent_of_their_mean_size": 12.4}, "PBEsol against r²SCAN+rVV10": {"on_each_member's_sign": {"agree": 3, "disagree": 0}, "on_each_pair's_order": {"agree": 3, "disagree": 0}, "mean_difference": -0.0667, "mean_absolute_difference_as_percent_of_the_mean_size": 3.0, "mean_absolute_difference_in_changes_between_members_as_percent_of_their_mean_size": 2.8}}}]}